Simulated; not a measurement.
{"reaction": "Ni(CH2CHCH2)Cp + HCl → NiCpCl + CH3CHCH2", "what": "Protolysis in the gas: the Cl of HCl takes the place of CH2CHCH2 on Ni, and that leaves with its H.", "abbreviations": {"Cp": "cyclopentadienyl, C5H5", "CH2CHCH2": "allyl"}, "about": "One reaction of two uncharged molecules in the gas. The first is a precursor for atomic layer or chemical vapour deposition, a fragment of one or the product of its earlier exchanges, and the other a co-reactant, etchant, by-product or radical that it may meet. Such reactions run where doses overlap, and are only analogues of those on a surface. The reaction was listed by rule, so the same pair may react faster in another way, and its molecules may never have been made. Each is taken as a monomer, though some, such as BH3 and many of Al's, dimerise. Formulas show which atoms are joined, and no multiple bonds.", "method": {"program": "PySCF 2.15.1, in Gaussian basis sets with density fitting. Elements beyond Kr have scalar-relativistic core potentials, and lighter ones no relativity.", "search": "The learned potential OrbMol-v2 searched each molecule's shapes, conformers and spins. It sought the path from random guesses with the bonds half made, and by drawing the free molecules together, and followed each saddle down on both sides. Isomers of one complex are taken to interconvert freely.", "structures": "The lowest few forms of each molecule and the lowest path's saddles were relaxed in ωB97X-D3(BJ), in def2-TZVP with def2-SVP on C and H. So were that path's intermediates, and the reactants' complex and the deepest one where the potential binds them by over 34 kJ/mol, in one whole spin. That functional also gave the harmonic vibrations (by finite differences), the dipoles, the Mayer bond orders and the Hirshfeld charges, whose free atoms are spherical, spin-restricted Hartree–Fock ones.", "energies": "Single points on those structures in def2-TZVPD, with no counterpoise correction. ωB97M-V is the main method, and each molecule has the spin that is lowest in it. Open shells are unrestricted, and so is a singlet saddle, pair's complex or molecule with a partly filled d shell, where ωB97X-D3(BJ) finds that lower. Those states were tested for stability only in that functional, from which the others start. The d⁰ molecules of Cr, Ru and Os were tested too, unless a doubt says otherwise, but are taken as open shells only where all four functionals prefer that by 8 kJ/mol or more, since exact exchange favours it. Other singlet molecules are restricted and untested. r²SCAN has no exact exchange, and usually puts barriers too low. Spin–orbit coupling is left out, but for the levels of free O, OH and halogen atoms, which are from separate first-order PBE0 runs in our DFT code.", "CCSD(T)": "On restricted Hartree–Fock orbitals with a frozen core, in def2-TZVPP, plus MP2's change on going to def2-QZVPP. It isn't extrapolated to a complete basis. Transition metals' outer s and p shells, and the d shells of Ga to Br and In to I, are correlated in these valence bases with no counterpoise correction, which overbinds their saddles and complexes (by up to 26 kJ/mol, or 39%, in a few tests in MP2).", "thermal_terms": "Ideal gases at 1 bar, of rigid rotors with unscaled harmonic vibrations, each in one conformer. The entropy of modes under about 100 cm⁻¹ is damped by Grimme's formula. All the methods share these terms.", "rates": "Transition-state theory from the free reactants over each saddle, with Eckart's tunnelling. That is in series with their meeting, as hard spheres 5 Å across, and with the products' parting, by detailed balance with such a meeting (or for a single product, with its falling apart at kT/h). They're forward rates, in the limit of high pressure, with any complex in a steady state. An error of 10 kJ/mol changes one eightfold at 300 °C. The shared entropies' error can be tenfold too, and isn't in the spread."}, "known_errors": ["Against measurements on small molecules, ωB97M-V missed three of our five marks. Its reaction enthalpies are off by 7 kJ/mol on average (8%) in 27 cases with no transition metal, which passed, and by 20 (24%) in 14 with one, which missed. Its 16 rates of abstraction are off threefold on average, which passed. Its 12 other rates are off twentyfold, and their changes between like cases by 106%, which missed. The worst are its only two of transition metals: Ti(NMe2)4 with NH3 is ten million times too slow, for no known reason, and Fe(CO)4 with H2, which changes spin, 20,000 times too fast. Its 20 activation energies are off by 7 kJ/mol (42%), which missed. In that order CCSD(T), which lacks that Ti case, is off by 6%, 16%, elevenfold, eightfold and 21%. Four more cases have no calculated rate. Nearly all the rates are of silanes and germanes, and none is of Mo, W, Ru, Rh or Ir, nor of an exchange between centres, a silylation, an addition to an oxo or a transfer of O.", "In 47 random cases with a rate, most of them small, a separate search from other random starts gave one over ten times higher in 1 (2%), by 300,000 times, and over ten times lower in 2.", "DFT refines only the potential's lowest saddle for a stage, unless that fails. "], "molecules": {"Ni(CH2CHCH2)Cp": {"spin": "singlet", "reacting_bonds": ["Ni–C 1.94 Å, order 0.55; summed over that group's 3 donor atoms, 1.96"], "charges_e": ["Ni +0.10"], "dipole_D": 0.98, "symmetry_number": 1}, "HCl": {"spin": "singlet", "reacting_bonds": ["H–Cl 1.28 Å, order 0.99"], "dipole_D": 1.26, "symmetry_number": 1}, "NiCpCl": {"spin": "triplet", "reacting_bonds": ["Ni–Cl 2.10 Å, order 1.02"], "charges_e": ["Ni +0.26"], "dipole_D": 4.03, "symmetry_number": 5}, "CH3CHCH2": {"spin": "singlet", "reacting_bonds": ["H–C 1.10 Å, order 0.96"], "dipole_D": 0.39, "symmetry_number": 1}}, "reaction_enthalpy_at_298_K_kJ_mol": {"ωB97M-V": -75.2, "PW6B95-D3(BJ)": -78.1, "PBE0-D3(BJ)": -75.2, "r²SCAN-D4": -35.5, "CCSD(T)": -16.3, "range": "61.8 kJ/mol, 110% of their mean size", "signs": "agree"}, "of_which_zero_point_kJ_mol": 7.6, "reaction_entropy_at_298_K_J_mol_K": 47.7, "ωB97M-V_reaction_free_energy_at_1_bar_kJ_mol": {"100 °C": -92.7, "200 °C": -96.9, "300 °C": -100.8, "400 °C": -104.5}, "paths": [{"whole_spin": "singlet", "tries": 176, "path": "The lowest found. A lower one may exist.", "stages": [{"saddle_between": "the reactants' complex and the products' complex, by descents in DFT", "imaginary_mode_cm-1": "592i", "enthalpy_over_the_free_reactants_at_298_K_kJ_mol": {"ωB97M-V": 83.7, "PW6B95-D3(BJ)": 78.5, "PBE0-D3(BJ)": 69.5, "r²SCAN-D4": 62.2, "range": "21.5 kJ/mol, 29% of their mean size", "signs": "agree"}, "of_which_zero_point_kJ_mol": 2.9, "entropy_at_298_K_J_mol_K": -139.8, "parting": ["Ni–C 1.93 Å, order 0.57; summed over that group's 3 donor atoms, 1.63", "H–Cl 1.83 Å, order 0.35"], "forming": ["Ni–Cl 3.02 Å, order 0.17", "H–C 1.30 Å, order 0.53"], "other_bonds_between_the_two": ["Ni–H 1.79 Å, order 0.18"], "charge_on_the_first_reactants_atoms_e": 0.45, "structure_Å": "Ni 0.00 0.00 0.00; C -1.97 -0.74 0.21; H -2.33 -1.60 0.80; H -2.62 -0.53 -0.64; C -1.58 0.43 1.03; H -2.00 1.42 0.82; C -0.55 0.26 1.95; H -0.30 -0.74 2.33; H -0.17 1.12 2.50; C 2.01 -0.27 -0.60; H 2.60 -1.08 -0.18; C 1.13 -0.38 -1.71; H 0.97 -1.29 -2.29; C 0.50 0.91 -1.94; H -0.20 1.13 -2.74; C 0.89 1.76 -0.92; H 0.55 2.78 -0.75; C 1.77 1.01 -0.03; H 2.24 1.40 0.87; Cl 0.06 -3.02 0.06; H -0.96 -1.51 -0.08"}], "lowest_complexes_found": [{"what": "the products' complex", "enthalpy_over_the_free_reactants_at_298_K_kJ_mol": {"ωB97M-V": -96.3, "PW6B95-D3(BJ)": -93.3, "PBE0-D3(BJ)": -96.1, "r²SCAN-D4": -97.9, "range": "4.6 kJ/mol, 5% of their mean size", "signs": "agree"}, "entropy_at_298_K_J_mol_K": -135.3, "parting": ["Ni–C 2.04 Å, order 0.60; summed over that group's 3 donor atoms, 1.18", "H–Cl 4.54 Å, order 0.00"], "forming": ["Ni–Cl 2.17 Å, order 0.87", "H–C 1.10 Å, order 0.96"], "charge_on_the_first_reactants_atoms_e": 0.27}]}, {"whole_spin": "triplet", "tries": 208, "path": "The lowest found. A lower one may exist.", "stages": [{"saddle_between": "the reactants' complex and the products' complex, by descents on the potential, whose saddle is like this one", "imaginary_mode_cm-1": "70i", "enthalpy_over_the_free_reactants_at_298_K_kJ_mol": {"ωB97M-V": 73.8, "PW6B95-D3(BJ)": 71.2, "PBE0-D3(BJ)": 63.3, "r²SCAN-D4": 99.5, "range": "36.2 kJ/mol, 47% of their mean size", "signs": "agree"}, "of_which_zero_point_kJ_mol": -1.5, "entropy_at_298_K_J_mol_K": -99.7, "parting": ["Ni–C 1.97 Å, order 0.88; summed over that group's 3 donor atoms, 1.09", "H–Cl 1.30 Å, order 0.90"], "forming": ["Ni–Cl 3.53 Å, order 0.05", "H–C 2.16 Å, order 0.09"], "charge_on_the_first_reactants_atoms_e": 0.04, "spin_on_them": 1.98, "structure_Å": "Ni 0.00 0.00 0.00; C -2.76 -1.66 0.75; H -2.19 -2.59 0.69; H -3.81 -1.68 0.44; C -2.21 -0.54 1.28; H -2.84 0.36 1.31; C -0.82 -0.37 1.75; H -0.37 -1.29 2.14; H -0.69 0.47 2.44; C 1.64 -1.22 -0.75; H 1.76 -2.27 -0.50; C 0.88 -0.70 -1.84; H 0.32 -1.28 -2.57; C 0.95 0.72 -1.79; H 0.47 1.41 -2.48; C 1.76 1.08 -0.67; H 1.99 2.09 -0.35; C 2.19 -0.12 -0.03; H 2.80 -0.18 0.87; Cl -2.69 0.02 -2.28; H -2.69 -0.63 -1.15"}]}], "rates": {"whole_spin": "triplet", "°C": [100, 200, 300, 400], "log10_rate_constant_cm3_per_molecule_and_s": {"ωB97M-V": [-22.1, -19.8, -18.3, -17.3], "PW6B95-D3(BJ)": [-21.7, -19.5, -18.1, -17.1], "PBE0-D3(BJ)": [-20.6, -18.7, -17.4, -16.5], "r²SCAN-D4": [-25.7, -22.7, -20.7, -19.3], "range": [5.1, 4.0, 3.3, 2.8]}, "ωB97M-V_log10_chance_per_collision": [-12.7, -10.5, -9.0, -8.0], "ωB97M-V_limited_at_300_°C_by": "a saddle", "ωB97M-V_tunnelling_factor_at_the_highest_saddle": [1.0, 1.0, 1.0, 1.0]}, "doubts": ["Some of these results are doubtful; see the notes after them."], "notes_on_the_results": {"doubts": ["CCSD(T) is unsure for Ni(CH2CHCH2)Cp, whose T1 diagnostic is 0.048.", "DFT didn't confirm the potential's lowest saddle for a stage of the singlet path, so the one given is from its next, which was up to 39 kJ/mol higher.", "The rate is the triplet path's, which the reactants in their lowest spins can reach only by a change of spin. That crossing wasn't calculated, and can make it far slower.", "The singlet path, which the reactants enter with no crossing, gives a log10 rate constant of -21.1 at 300 °C in ωB97M-V, which is what would remain if they never crossed on the way in."]}, "run_times": ["search over shapes, conformers and spins, with the learned potential OrbMol-v2, 4 runs (2 to 19 atoms): 10 to 191 s each on 4 vCPUs (AMD EPYC).", "ωB97X-D3(BJ) relaxations and vibrations, and single points in four functionals, in PySCF, 2 runs (12 to 19 atoms): 1,065 to 1,217 s each on 8 vCPUs (AMD EPYC, Intel Xeon).", "ωB97X-D3(BJ) relaxations and vibrations, and single points in four functionals, in PySCF, 2 runs (2 to 9 atoms): 8 to 117 s each on 4 vCPUs (AMD EPYC).", "search for a reaction's path, with the learned potential OrbMol-v2, 4 runs (21 atoms): 929 to 1,341 s each on 16 vCPUs (AMD EPYC).", "ωB97X-D3(BJ) saddle search and vibrations, and single points in four functionals, in PySCF, 2 runs (21 atoms): 2,951 to 12,325 s each on 8 vCPUs (AMD EPYC, Intel Xeon).", "ωB97X-D3(BJ) descents from a saddle, in PySCF (21 atoms): 3,539 s on 8 vCPUs (AMD EPYC).", "ωB97X-D3(BJ) relaxation of a complex, its vibrations, and single points in four functionals, in PySCF (21 atoms): 4,068 s on 8 vCPUs (AMD EPYC).", "CCSD(T) in a triple-zeta basis, and MP2 in that and a quadruple-zeta one, in PySCF, 2 runs (12 to 19 atoms): 6,221 to 7,121 s each on 32 vCPUs (AMD EPYC).", "CCSD(T) in a triple-zeta basis, and MP2 in that and a quadruple-zeta one, in PySCF, 2 runs (2 to 9 atoms): 4 to 78 s each on 4 vCPUs (AMD EPYC, Intel Xeon)."]}